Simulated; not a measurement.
{"series": "added HX (0.8 per nm², or 1/4 for each (1×1) cell of the unreconstructed face (a tetragonal cell, with twice the cubic one's area)), on a rearranged form of hydroxylated tetragonal SrTiO₃(001), SrO-ended, with OH that bridge two Sr and lattice OH", "what_changes": "the halogen X", "about": "These values are gathered from the members' own records, and the series may have further members that aren't given here. A pair of members is compared in the methods that have both. The methods disagree on it if two put it in opposite orders, each by more than any stated margin, and it's otherwise too close to tell if one is within that margin. Signs are counted likewise. A percentage is null where the mean size is within the margin. Agreement between methods doesn't show that they're right.", "quantities": [{"quantity": "the mean energy of HX(g) → HX(surface, split or whole), in eV", "methods_and_checks": ["r²SCAN+rVV10, on the lowest structures that a search on learned potentials and DFT's relaxations found. A mean or a change counts from the starting surface. RPBE, rev-vdW-DF2 and HSE06 are single points on the r²SCAN+rVV10 structures and lattice, and of those only rev-vdW-DF2 has dispersion. The cell keeps the untreated lattice, so a modified layer can be strained. Energies have no zero-point, thermal or spin–orbit terms, and none is a barrier. These values haven't been checked against measurements. The starting surface is a rearranged form, which a search with nothing added found below the surface as it was first made."], "members": [{"member": "F", "note": "Back bonds broken in the cell: 1 (1 of them to the starting surface's bridging OH, NHₓ or F). Added atoms that lie beneath a neighbour, other than H on N, O or a halogen: 0. Still whole: 0 of the 1 HF. New bonds among the surface's own atoms: 1 Sr–O. Formed, and still on the surface: 1 H₂O (1 bonded to an atom of the surface).", "r²SCAN+rVV10": -1.78, "RPBE": -1.32, "rev-vdW-DF2": -1.62, "HSE06": -1.53}, {"member": "Cl", "note": "Back bonds broken in the cell: 1 (1 of them to the starting surface's bridging OH, NHₓ or F). Added atoms that lie beneath a neighbour, other than H on N, O or a halogen: 0. Still whole: 0 of the 1 HCl. New bonds among the surface's own atoms: 1 Sr–O. Formed, and still on the surface: 1 H₂O (1 bonded to an atom of the surface).", "r²SCAN+rVV10": -2.13, "RPBE": -1.54, "rev-vdW-DF2": -1.91, "HSE06": -1.88}], "agreement": {"margin": 0.03, "all methods": {"on_each_member's_sign": {"agree": 2, "disagree": 0}, "on_each_pair's_order": {"agree": 1, "disagree": 0}}, "RPBE against r²SCAN+rVV10": {"on_each_member's_sign": {"agree": 2, "disagree": 0}, "on_each_pair's_order": {"agree": 1, "disagree": 0}, "mean_difference": 0.525, "mean_absolute_difference_as_percent_of_the_mean_size": 26.9, "mean_absolute_difference_in_changes_between_members_as_percent_of_their_mean_size": 37.1}, "rev-vdW-DF2 against r²SCAN+rVV10": {"on_each_member's_sign": {"agree": 2, "disagree": 0}, "on_each_pair's_order": {"agree": 1, "disagree": 0}, "mean_difference": 0.19, "mean_absolute_difference_as_percent_of_the_mean_size": 9.7, "mean_absolute_difference_in_changes_between_members_as_percent_of_their_mean_size": 17.1}, "HSE06 against r²SCAN+rVV10": {"on_each_member's_sign": {"agree": 2, "disagree": 0}, "on_each_pair's_order": {"agree": 1, "disagree": 0}, "mean_difference": 0.25, "mean_absolute_difference_as_percent_of_the_mean_size": 12.8, "mean_absolute_difference_in_changes_between_members_as_percent_of_their_mean_size": 0.0}}}, {"quantity": "the rise of the vacuum level over the slab's inside, in eV", "methods_and_checks": ["r²SCAN+rVV10, on the lowest structures that a search on learned potentials and DFT's relaxations found. A mean or a change counts from the starting surface. RPBE, rev-vdW-DF2 and HSE06 are single points on the r²SCAN+rVV10 structures and lattice, and of those only rev-vdW-DF2 has dispersion. The cell keeps the untreated lattice, so a modified layer can be strained. Energies have no zero-point, thermal or spin–orbit terms, and none is a barrier. These values haven't been checked against measurements. The starting surface is a rearranged form, which a search with nothing added found below the surface as it was first made. A rebuilt layer's shift of levels depends on the structure that its search ended in, which all the methods share. In 76 such layers a second search moved it by a mean 22% (0.24 eV) in r²SCAN+rVV10, and by up to 2 eV, with a change of sign. It moved 78 plain overlayers' shifts by a mean 4%, and seven of those by 0.05 to 0.5 eV."], "members": [{"member": "F", "r²SCAN+rVV10": 0.08, "RPBE": 0.08, "rev-vdW-DF2": 0.08, "HSE06": 0.08}, {"member": "Cl", "r²SCAN+rVV10": 0.53, "RPBE": 0.52, "rev-vdW-DF2": 0.5, "HSE06": 0.53}], "agreement": {"margin": 0.03, "all methods": {"on_each_member's_sign": {"agree": 2, "disagree": 0}, "on_each_pair's_order": {"agree": 1, "disagree": 0}}, "RPBE against r²SCAN+rVV10": {"on_each_member's_sign": {"agree": 2, "disagree": 0}, "on_each_pair's_order": {"agree": 1, "disagree": 0}, "mean_difference": -0.005, "mean_absolute_difference_as_percent_of_the_mean_size": 1.6, "mean_absolute_difference_in_changes_between_members_as_percent_of_their_mean_size": 2.2}, "rev-vdW-DF2 against r²SCAN+rVV10": {"on_each_member's_sign": {"agree": 2, "disagree": 0}, "on_each_pair's_order": {"agree": 1, "disagree": 0}, "mean_difference": -0.015, "mean_absolute_difference_as_percent_of_the_mean_size": 4.9, "mean_absolute_difference_in_changes_between_members_as_percent_of_their_mean_size": 6.7}, "HSE06 against r²SCAN+rVV10": {"on_each_member's_sign": {"agree": 2, "disagree": 0}, "on_each_pair's_order": {"agree": 1, "disagree": 0}, "mean_difference": 0.0, "mean_absolute_difference_as_percent_of_the_mean_size": 0.0, "mean_absolute_difference_in_changes_between_members_as_percent_of_their_mean_size": 0.0}}}, {"quantity": "the energy to take off H₂O(g), in eV", "methods_and_checks": ["r²SCAN+rVV10. Each value is one local removal from the lowest structure that a search found, with ligands from within 5 Å. What stays behind was only relaxed, so a value is an upper bound, and can jump by several eV between members with the atom that was within reach and how well its hole heals. All the methods share those structures, so their agreement doesn't make such a jump a trend in etching. None has been checked against a measurement. RPBE, rev-vdW-DF2 and HSE06 are single points on the r²SCAN+rVV10 structures and lattice, and of those only rev-vdW-DF2 has dispersion. The cell keeps the untreated lattice, so a modified layer can be strained. Energies have no zero-point, thermal or spin–orbit terms, and none is a barrier."], "members": [{"member": "F", "note": "Bonds cut: 2 Sr–O. It had 2 of its 2 ligands already.", "r²SCAN+rVV10": 0.97, "RPBE": 0.5, "rev-vdW-DF2": 0.86, "HSE06": 0.72}, {"member": "Cl", "note": "Bonds cut: 2 Sr–O. It had 2 of its 2 ligands already.", "r²SCAN+rVV10": 1.0, "RPBE": 0.49, "rev-vdW-DF2": 0.88, "HSE06": 0.73}], "agreement": {"margin": 0.03, "all methods": {"on_each_member's_sign": {"agree": 2, "disagree": 0}, "on_each_pair's_order": {"agree": 0, "disagree": 0, "too_close_to_tell": 1}}, "RPBE against r²SCAN+rVV10": {"on_each_member's_sign": {"agree": 2, "disagree": 0}, "on_each_pair's_order": {"agree": 0, "disagree": 0, "too_close_to_tell": 1}, "mean_difference": -0.49, "mean_absolute_difference_as_percent_of_the_mean_size": 49.7, "mean_absolute_difference_in_changes_between_members_as_percent_of_their_mean_size": 133.3}, "rev-vdW-DF2 against r²SCAN+rVV10": {"on_each_member's_sign": {"agree": 2, "disagree": 0}, "on_each_pair's_order": {"agree": 0, "disagree": 0, "too_close_to_tell": 1}, "mean_difference": -0.115, "mean_absolute_difference_as_percent_of_the_mean_size": 11.7, "mean_absolute_difference_in_changes_between_members_as_percent_of_their_mean_size": 33.3}, "HSE06 against r²SCAN+rVV10": {"on_each_member's_sign": {"agree": 2, "disagree": 0}, "on_each_pair's_order": {"agree": 0, "disagree": 0, "too_close_to_tell": 1}, "mean_difference": -0.26, "mean_absolute_difference_as_percent_of_the_mean_size": 26.4, "mean_absolute_difference_in_changes_between_members_as_percent_of_their_mean_size": 66.7}}}]}